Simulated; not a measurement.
{"formula": "AgSiP", "space_group": "R3m", "property": "elastic stiffness", "method": {"name": "r²SCAN, from the stresses under strains of about 1% with the atoms relaxed, at 0 K", "program": "dft", "known_error": "In our tests of r²SCAN on semiconductors and insulators without moments, the bulk modulus was typically 6% from the measured one (167 crystals), and the shear modulus 4%, mostly too high (57)."}, "notes": ["The constants are the independent ones, in Voigt's notation, with x along a and y in the plane of a and b.", "The first three moduli are a polycrystal's, as Hill's means of Reuss's and Voigt's bounds, and they give the sound speeds and the Debye temperature. The hydrostatic bulk modulus is a single crystal's, in the limit of zero pressure. The minimum conductivity is Cahill's estimate of what vibrations alone would carry in the same solid fully disordered, at high temperature, and isn't the crystal's.", "An elastically stable crystal can still have unstable vibrations."], "caution": "Some of these results are doubtful; see the notes after them.", "structure": {"cell": {"a": 3.481, "c": 17.728}, "sites": [["Ag", "3a", 0, 0, 0], ["Si", "3a", 0, 0, 0.1365], ["P", "3a", 0, 0, 0.8626]], "relaxed_in": "r²SCAN", "starting_structure": "a guess, made by putting other elements into another crystal's structure, and relaxing or resizing it with learned potentials"}, "values": {"bulk_modulus_GPa": 73.9, "shear_modulus_GPa": 32.6, "young_modulus_GPa": 85.3, "poisson_ratio": 0.31, "elastically_stable": true, "elastic_constants_GPa": {"C11": 133, "C12": 25.7, "C13": 28.8, "C33": 266, "C44": 10.3, "C14": 1.8}, "density_g_per_cm3": 4.47, "hydrostatic_bulk_modulus_GPa": 70.3, "bulk_modulus_bounds_GPa": [70.3, 77.5], "shear_modulus_bounds_GPa": [20.5, 44.7], "universal_anisotropy_index": 6.0, "bulk_over_shear_modulus": 2.27, "young_moduli_along_x_y_z_GPa": [125, 125, 256], "linear_compressibilities_along_x_y_z_per_TPa": [5.86, 5.86, 2.49], "longitudinal_sound_speed_km_per_s": 5.12, "transverse_sound_speed_km_per_s": 2.7, "mean_sound_speed_km_per_s": 3.02, "debye_temperature_K": 328, "minimum_lattice_thermal_conductivity_W_per_m_K": 0.78}, "ground_state": {"method": "r²SCAN", "program": "dft", "energy_above_hull_meV_per_atom": 57, "magnetic_order": "none"}, "notes_on_the_results": {"notes": ["The crystal is so anisotropic that its polycrystal's shear modulus, and what follows from that, is only a rough guide.", "The remaining notes are on the crystal's structure and ground state.", "At its size, the gap in r²SCAN is typically 20 to 40% too narrow, by our tests, and can be under half the real one."]}, "run_times": {"this_property": ["r²SCAN relaxation in a fixed cell for the elastic constants, 4 runs (3 atoms, 338 k-points): from 19 s (4 steps) to 30 s (5 steps) on 4 vCPUs (Intel Xeon), summing to 96 s."]}}